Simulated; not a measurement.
{"property": "how strain changes a point defect's energies", "host": "α-quartz", "formula": "SiO2", "defect": "Zr on a site of Si paired with a vacancy of Si", "symbol": "Zr_Si–v_Si", "method": "Plane-wave PAW DFT, in a supercell of 144 sites with one k-point away from Γ, Gaussian smearing of 0.01 eV and no symmetry, at 0 K and without vibrations, dispersion or spin–orbit coupling. Each charge starts from its own lowest site, structure and spin, which a search of many sites, rebonded shapes and random moves had found in r²SCAN and HSE06, without strain and with an older build. HSE06 relaxed the atoms to 0.005 eV/Å without strain, and to 0.01 at each strain of the series. DD-r²SCAN and r²SCAN each moved the atoms again, without strain. Each method has its own lattice and elastic constants, and its cutoff's middle is 510 eV in HSE06, 570 eV in DD-r²SCAN and 570 eV in r²SCAN. DD-r²SCAN is a dielectric-dependent global hybrid on r²SCAN, whose 41.7% of exact exchange is the inverse of r²SCAN's optical permittivity. G₀W₀ gives only the slope of the host's gap, on r²SCAN's orbitals and lattice and among 4×4×2 k-points, and warned that its gap or screening isn't converged. Each relaxed cell was searched for lower electronic states, with an open shell's net spin held. A strained one starts from the unstrained structure and magnetic order, so another form may come lower under strain. Dipoles come from the stress less the perfect supercell's, averaged over the defect's own symmetry. Charged formation energies have Kumagai and Oba's correction, with r²SCAN's static permittivity and its slope in the strain. Their dipoles take the band edge's own slope, in place of the program's estimated offset.", "known_error": "Against measurements, and as a share of their mean size, HSE06 missed the volumes of 12 dopants in Si, Ge, GaAs and diamond by 20% on average, the pressure shifts of 16 levels in Si, Ge, GaAs and InP by 19%, and the traceless dipoles of 6 defects in Si and diamond by 26%, with every clear sign right. Most of those levels' shifts are largely the band's own. No other host was checked, and so no oxide or nitride.", "definitions": "Strain and stress are positive in tension. The conventional cell's a lies along x and its b in the plane of x and y, and tensors are listed as xx, yy, zz, yz, xz and xy. The elastic dipole is minus the formation energy's slope in the strain, with the atoms' chemical potentials fixed. The relaxation volume is that energy's slope in the pressure, where 1 Å³ is 6.24 meV/GPa. It's the crystal's change of volume at a fixed number of sites. An atom's listed neighbours are only its nearest, and may leave out bonds that are over about a tenth longer. So these volumes and the series leave out the new site that a vacancy's atom may take elsewhere, which its formation volume and enthalpy would include. A charged defect's values depend on where its electrons go, and have the Fermi level tied to the valence band's top unless they name the conduction band. Where a strain splits either edge, dipoles and slopes take its mean, while the series takes the highest valence state and the lowest conduction one. Under biaxial strain the crystal is a film on the named plane with a free face, and under uniaxial stress a bar along the named direction with free sides, both by linear elasticity. Slopes are for the printed orientation under each equivalent plane or direction. The series takes at each sign the one that lowers the energy most, as if the defect could turn. Each charge is oriented and turned by itself, so the difference of two charges' printed slopes needn't be a level's. The values hold only for the printed form and its copies under the host's symmetry. Any form on an unlike site or along an unlike bond wasn't strained, though it can lie close in energy and have slopes of the other sign.", "notes": ["In this host relaxation volumes, and the slopes that follow from them, can depend on the supercell's size. In r²SCAN a larger supercell changed 5 of 14 tested states' relaxation volumes in this host by 12 to 26%.", "A charged state's volume from the pressure series' energies is rough in this host. A level that involves a strongly relaxed state can depend on the cell. ", "By the search it can also take the charge -4, -2 and +1, at which it wasn't strained.", "All the methods share a supercell and k-point that needn't have the host's symmetry. Where an unpaired electron has nearly equal orbitals to choose from, that can pick one or turn the dipole.", "In HSE06 even the far atoms around the charge -1 moved by a mean 0.12 Å, so its dipole probably depends on the supercell.", "The series has no value for the charge -1 at a biaxial strain of +2%, since the whole supercell distorted, so the strained host may not be stable around it.", "In HSE06 the relaxation volume of the charge -1 is 5.3 Å³ by the energies at the two pressures, against 4.0 by the stress, so it's unsure or changes quickly with the volume."], "host_crystal": {"space_group": "P3_221", "a_b_c_Å": {"HSE06": [4.982, 4.982, 5.467], "DD-r²SCAN": [4.904, 4.904, 5.392], "r²SCAN": [4.919, 4.919, 5.416]}, "volume_per_atom_Å3": {"HSE06": 13.06, "DD-r²SCAN": 12.48, "r²SCAN": 12.61}, "bulk_modulus_GPa": {"HSE06": 32, "DD-r²SCAN": 36, "r²SCAN": 38}, "elastic_constants_in_HSE06_GPa": {"C11": 87, "C12": -3, "C13": 7, "C14": 20, "C24": -20, "C33": 94, "C44": 55, "C56": 20, "C66": 45}, "band_gap_eV": {"HSE06": 7.7, "DD-r²SCAN": 10.63, "r²SCAN": 6.61}, "gap_under_pressure_meV_per_GPa": {"HSE06": 105.0, "DD-r²SCAN": 129.0, "r²SCAN": 93.1, "G₀W₀": 77.2}, "dipole_to_add_per_unit_charge_for_the_conduction_band_in_HSE06_eV": [3.5, 3.5, 3.0, 0.0, 0.0, 0.0]}, "states": [{"charge": 0, "net_spin_μB": 0, "structure_in_HSE06": {"point_group_within_0.1_Å": "1", "in_words": "One Zr lies between the sites, with 4 O at 1.90 to 2.06 Å and 1 O at 2.60 Å. One O lies between the sites, with 1 Si at 1.60 Å and 1 Zr at 2.06 Å. One O lies between the sites, with 2 O at 1.41 to 1.43 Å. A site of O, which in the perfect crystal has 2 neighbours at a mean 1.61 Å, is empty, with 1 Si at 1.55 Å from its middle. A site of Si, which in the perfect crystal has 4 neighbours at a mean 1.61 Å, is empty, with 1 O at 1.52 Å and 2 O at 1.70 to 1.79 Å from its middle. In all, the count of empty sites is 4, and that of guests and atoms off their own sites 3. The host's other largest moves are O by 0.63 Å, O by 0.44 Å, O by 0.44 Å and O by 0.42 Å.", "nearest_atoms_Å": ["O -0.82 -0.78 -0.78", "Zr 0.56 -0.81 0.75", "O 0.39 1.68 0.00", "O -0.92 1.68 0.59", "O 0.26 1.70 -1.40", "O 2.23 -0.59 1.94", "Si -1.35 -1.53 -2.10", "O -0.43 -1.52 2.23", "O 1.25 -2.43 0.04", "O -2.53 -0.82 -3.01"]}, "Bader_charges_and_volumes_in_HSE06": "Zr +2.75 e and 12.3 Å³; O -1.53 e and 18.1 Å³; O -0.11 e and 11.2 Å³; the perfect host's O -1.68 e and 18.2 Å³; the perfect host's Si +3.35 e and 2.7 Å³", "elastic_dipole_eV": {"HSE06": [2.1, 3.3, -4.4, 2.8, -1.7, 1.6], "DD-r²SCAN": [2.9, 2.4, -4.3, 3.8, -1.6, 1.4], "r²SCAN": [3.3, 2.4, -3.5, 3.8, -2.1, 1.4]}, "relaxation_volume_Å3": {"HSE06": 3.3, "DD-r²SCAN": 3.0, "r²SCAN": 4.8}, "slopes_of_the_formation_energy": {"meV_per_%_of_biaxial_strain": {"(0 0 1)": {"HSE06": -61, "DD-r²SCAN": -59, "r²SCAN": -66}}, "meV_per_%_of_strain_under_uniaxial_stress": {"[1 0 0]": {"HSE06": -12, "DD-r²SCAN": -13, "r²SCAN": -19}, "[1 1 0]": {"HSE06": -58, "DD-r²SCAN": -52, "r²SCAN": -52}, "[0 1 0]": {"HSE06": -17, "DD-r²SCAN": -12, "r²SCAN": -11}}}}, {"charge": -1, "net_spin_μB": 1, "structure_in_HSE06": {"point_group_within_0.04_Å": "1", "in_words": "One Zr has 5 O at 1.95 to 2.13 Å and 1 O at 2.44 Å, and lies 0.66 Å from a site of O, which in the perfect crystal has 2 neighbours at a mean 1.61 Å. One O lies between the sites, with 2 Si at 1.61 to 1.64 Å. One O lies between the sites, with 1 O at 1.31 Å. A site of Si, which in the perfect crystal has 4 neighbours at a mean 1.61 Å, is empty, with 1 Zr at 1.10 Å, 1 O at 1.49 Å and 2 O at 1.69 to 1.73 Å from its middle. A site of Si, which in the perfect crystal has 4 neighbours at a mean 1.61 Å, is empty, with 2 O at 1.67 to 1.71 Å and 1 Zr at 2.00 Å from its middle. A site of O, which in the perfect crystal has 2 neighbours at a mean 1.61 Å, is empty, with 1 Si at 1.28 Å and 1 Si at 2.06 Å from its middle. In all, the count of empty sites is 4, and that of guests and atoms off their own sites 4. The host's other largest moves are O by 0.71 Å, O by 0.70 Å, O by 0.59 Å and O by 0.56 Å. The largest moments, in μB, are 0.62 on O and 0.31 on O.", "nearest_atoms_Å": ["O -1.24 2.37 0.01", "O 1.65 -0.29 -1.17", "O -0.17 -0.09 0.78", "Zr 0.82 -1.95 0.42", "O 0.83 0.12 -2.11", "Si -2.22 3.44 -0.69", "O 2.55 -1.92 1.64", "Si -0.85 1.29 1.19", "O -0.54 -2.15 -1.13", "O 1.67 -3.64 -0.33", "O -0.08 -2.94 1.83", "O -2.98 4.45 0.33", "O -2.60 -2.34 2.11"]}, "Bader_charges_and_volumes_in_HSE06": "Zr +2.82 e and 10.7 Å³; O -1.68 e and 18.9 Å³; O -0.23 e and 13.0 Å³", "elastic_dipole_eV": {"HSE06": [6.1, -6.1, 2.7, 0.5, -2.8, 9.6], "DD-r²SCAN": [7.8, -5.4, 3.8, 2.3, -1.8, 7.9], "r²SCAN": [8.0, -4.1, 3.9, 3.3, -1.6, 6.3]}, "relaxation_volume_Å3": {"HSE06": 4.0, "DD-r²SCAN": 8.7, "r²SCAN": 10.4}, "relaxation_volume_with_the_Fermi_level_at_the_conduction_band_Å3": {"HSE06": -12.8, "DD-r²SCAN": -12.0, "r²SCAN": -4.5}, "slopes_of_the_formation_energy": {"meV_per_%_of_biaxial_strain": {"(0 0 1)": {"HSE06": 3, "DD-r²SCAN": -18, "r²SCAN": -30}}, "meV_per_%_of_strain_under_uniaxial_stress": {"[1 0 0]": {"HSE06": -60, "DD-r²SCAN": -74, "r²SCAN": -71}, "[1 1 0]": {"HSE06": -63, "DD-r²SCAN": -59, "r²SCAN": -52}, "[0 1 0]": {"HSE06": 128, "DD-r²SCAN": 110, "r²SCAN": 86}}}}], "levels": [{"transition": "(0/-1)", "above_the_valence_band_eV": {"HSE06": 2.51, "DD-r²SCAN": 3.86, "r²SCAN": 1.59}, "growth_of_its_distance_from_the_valence_band_meV_per_GPa": {"HSE06": 5, "DD-r²SCAN": 35, "r²SCAN": 35}, "growth_of_its_distance_from_the_conduction_band_meV_per_GPa": {"HSE06": 100, "DD-r²SCAN": 94, "r²SCAN": 58}}], "agreement_of_the_methods": "Each of the defect's volumes and slopes has 3 methods. Of the 13 that aren't close to zero, they differ on the sign of 1 (the biaxial slope for the charge -1 on (0 0 1)), and their range is a median 35% of the largest size. They agree on the order of the charges' volumes.", "series_in_HSE06": {"hydrostatic_pressure": {"volume_change_%": [-1.5, 0.0, 1.5], "pressure_GPa": [0.52, 0.0, -0.45], "band_gap_eV": [7.754, 7.702, 7.649], "charge_0": {"change_in_formation_energy_meV": [9, 0, -10], "mean_distance_from_Zr_to_its_4_nearest_O_Å": [1.984, 1.984, 1.984], "mean_distance_from_an_empty_site_of_Si_to_its_neighbours_less_any_that_has_left_its_site_Å": [1.667, 1.671, 1.678]}, "charge_-1": {"change_in_formation_energy_meV": [20, 0, -11], "mean_distance_from_Zr_to_its_5_nearest_O_Å": [2.057, 2.061, 2.067], "mean_distance_from_an_empty_site_of_Si_to_its_neighbours_less_any_that_has_left_its_site_Å": [1.647, 1.647, 1.649]}, "(0/-1)_above_the_valence_band_eV": [2.523, 2.511, 2.51]}, "biaxial_strain_on_(0 0 1)": {"strain_%": [-2.0, -1.0, 0.0, 1.0, 2.0], "stress_GPa": [-1.82, -0.88, 0.0, 0.78, 1.53], "volume_change_per_unit_strain": 1.85, "band_gap_eV": [7.834, 7.768, 7.702, 7.633, 7.55], "rise_of_the_valence_top_beyond_its_mean_slope_meV": [-1, -1, 0, 4, 21], "charge_0": {"change_in_formation_energy_meV": [109, 57, 0, -65, -143], "mean_distance_from_Zr_to_its_4_nearest_O_Å": [1.987, 1.986, 1.984, 1.982, 1.981], "mean_distance_from_an_empty_site_of_Si_to_its_neighbours_less_any_that_has_left_its_site_Å": [1.66, 1.664, 1.671, 1.683, 1.708]}, "charge_-1": {"change_in_formation_energy_meV": [26, 7, 0, 6, null], "mean_distance_from_Zr_to_its_5_nearest_O_Å": [2.052, 2.056, 2.061, 2.069, null], "mean_distance_from_an_empty_site_of_Si_to_its_neighbours_less_any_that_has_left_its_site_Å": [1.643, 1.646, 1.647, 1.649, null]}, "(0/-1)_above_the_valence_band_eV": [2.428, 2.462, 2.511, 2.583, null]}, "uniaxial_stress_along_[1 0 0]_unless_another_is_named": {"strain_%": [-1.0, 0.0, 1.0], "stress_GPa": [-0.8, 0.0, 0.8], "volume_change_per_unit_strain": 0.89, "band_gap_eV": [7.733, 7.702, 7.657], "rise_of_the_valence_top_beyond_its_mean_slope_meV": [0, 0, 13], "charge_0": {"direction": ["[1 0 0]", null, "[1 1 0]"], "change_in_formation_energy_meV": [13, 0, -61], "mean_distance_from_Zr_to_its_4_nearest_O_Å": [1.983, 1.984, 1.983], "mean_distance_from_an_empty_site_of_Si_to_its_neighbours_less_any_that_has_left_its_site_Å": [1.663, 1.671, 1.673]}, "charge_-1": {"direction": ["[0 1 0]", null, "[1 1 0]"], "change_in_formation_energy_meV": [-114, 0, -82], "mean_distance_from_Zr_to_its_5_nearest_O_Å": [2.055, 2.061, 2.061], "mean_distance_from_an_empty_site_of_Si_to_its_neighbours_less_any_that_has_left_its_site_Å": [1.649, 1.647, 1.651]}, "(0/-1)_above_the_valence_band_eV": [2.384, 2.511, 2.49]}}, "run_times": ["HSE06 relaxation and search for lower states of the perfect supercell, in the DFT code (144 atoms): 24 s on one H200.", "HSE06 relaxation and search for lower states, in the DFT code, 2 runs (143 atoms): 26 to 34 s each on one H100.", "HSE06 relaxations and searches for lower states under strain of the perfect supercell, in the DFT code, 2 runs (144 atoms): 36 to 37 s each on one H100.", "HSE06 relaxations and searches for lower states under strain of the perfect supercell, in the DFT code, 3 runs (144 atoms): 38 to 68 s each on one H200.", "HSE06 relaxations and searches for lower states under strain, in the DFT code, 2 runs (143 atoms): 158 to 187 s each on one H100.", "DD-r²SCAN relaxation and search for lower states of the perfect supercell, in the DFT code (144 atoms): 47 s on one H200.", "DD-r²SCAN relaxation and search for lower states, in the DFT code, 2 runs (143 atoms): 42 to 55 s each on one H100.", "r²SCAN relaxation and search for lower states of the perfect supercell, in the DFT code (144 atoms): 97 s on 8 vCPUs (AMD EPYC).", "r²SCAN relaxation and search for lower states, in the DFT code, 2 runs (143 atoms): 269 to 297 s each on 8 vCPUs (AMD EPYC 9755)."]}